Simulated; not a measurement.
{"material": "Pm-3m SrHg(110) on F-43m AlAs(110)", "family": "metals on semiconductors and insulators", "design": {"substrate": "AlAs", "film": "SrHg", "fit": 1}, "method": "One abrupt interface between two stoichiometric slabs in vacuum, at 0 K, with the film strained to the substrate. Each crystal was relaxed beforehand in r²SCAN+rVV10 in VASP. The learned potential PET-MAD ranked its faces and endings, and with D3 chose the arrangement, and but for a ferromagnet set the film's thinning and inner displacements and each slab's far face, which DFT holds as they are. r²SCAN+rVV10 in our DFT code (PAW, 480 eV, dipole correction) relaxed up to 6 Å on each side of the interface, and the same atoms of each slab alone, for up to three pairs of endings. The values are those of the pair with the highest work of separation less what its two cuts cost in the potential. Band edges are those of the unstrained bulk crystals in HSE06, plus any spin–orbit shift from r²SCAN in VASP, lined up by the atoms' potentials in each slab's middle, and followed to the interface along any field there.", "check_against_measurements": {"summary": "The barriers were compared with published measurements on 249 pairs, whatever face was measured and with a pair's two barriers related by its measured gap, and were 0.45 eV off for electrons and 0.53 for holes (root mean square), with the largest misses on wide gaps. Their differences between two substrates under one metal beat predicting none, though for electrons only narrowly without the gaps of over 5 eV, but those between two metals on one substrate didn't: they were 0.44 eV off against 0.38, though 70% of those measured at 0.2 eV or more had the right sign. The works were compared with those of 62 pairs, mostly from liquid drops on ceramics or glass and then raised by 28% (the median by which the solid metals' calculated surface energies exceed their liquids' measured surface tensions), and were 0.76 J/m² too high on average, most of all on nitrides, SiC and diamond, and their differences were worse than predicting none (1.04 against 0.54 J/m²). The dipole is unchecked. Where two metals' barriers were calculated to differ by 0.65 eV or more, the measured difference was typically a third of that, so a ranking of metals is the calculation's, and may not hold in real contacts. The 25 electron barriers that were calculated at 0.6 eV or less, with 1.5 eV or more for holes, were 0.5 eV too low on average. About a fifth of the library was added after this comparison: most of its magnets, ordered alloys and semimetals, every crystal of over 24 atoms, and those with Pr, Nd or a noble gas. Eleven electron barriers with those metals, seven of them Cr's, were then 0.77 eV off, or 0.43 without Cr on BN, which was 2.2 eV too low. Three more were stopped unfinished.", "properties": {"electron barrier": {"bar": "missed, with an error in a change of substrate of 0.63 eV, against a bar of 0.40 and 1.31 for predicting no change", "least_change_taken_as_resolved": "0.65 eV"}, "hole barrier": {"bar": "missed, with an error in a change of substrate of 0.80 eV, against a bar of 0.40 and 1.71 for predicting no change", "least_change_taken_as_resolved": "0.8 eV"}}, "failed": {"a barrier's change between two metals on one substrate": "an error of 0.44 eV, against a bar of 0.40 and 0.38 for predicting no change", "work of separation": "an error in a change of 1.04 J/m², against a bar of 0.45 and 0.54 for predicting no change"}}, "known_limit": "Against measurements of liquid metals on crystals with a gap, this method's works of separation did worse than predicting no change. They are those of ideal, clean faces, and can be many times the measured ones, above all on diamond, SiC and nitrides. Our DFT code often warns that a k-mesh, which is shifted off Γ, lacks the crystal's symmetry. For 107 bulk crystals with that warning, the HSE06 gaps were within 0.1 eV of VASP's. Its effect on the slabs is untested.", "warnings": ["Nothing tests whether the two crystals would react, or whether this interface could be grown. Other faces, endings or oxygen contents can give very different values."], "substrate": {"formula": "AlAs", "space_group": "F-43m", "lattice_lengths_A": [5.667, 5.667, 5.667], "face": "(110)", "cells_in_the_ending": 1, "outer_planes_before_relaxing": "AlAs, AlAs at 2.0 Å", "hse06_gap_eV": 1.98, "spin_orbit_coupling_included": true, "bare_ionisation_energy_eV": 5.74, "bare_electron_affinity_eV": 3.76}, "film": {"formula": "SrHg", "space_group": "Pm-3m", "lattice_lengths_A": [3.949, 3.949, 3.949], "face": "(110)", "cells_in_the_ending": 1, "outer_planes_before_relaxing": "SrHg, SrHg at 2.8 Å", "bare_work_function_eV": 2.87}, "fit": "2 cells of SrHg(110) on 2 of AlAs(110), with [1-1-1] along [1-1-2], in 45.4 Å² and 56 atoms; the film is strained by +1.5% and +1.5% in the plane and −0.7% along its normal", "values": {"electron_barrier_eV": 0.84, "hole_barrier_eV": 1.14, "work_of_separation_J_per_m2": 1.43, "shortest_distance_across_A": 2.99, "interface_dipole_eV": -1.73}, "standard_errors": {}, "definitions": {"electron_barrier_eV": "The substrate's conduction edge less the Fermi level.", "hole_barrier_eV": "The Fermi level less the substrate's valence edge.", "work_of_separation_J_per_m2": "The energy to part the interface into two relaxed slabs, with the film still strained.", "shortest_distance_across_A": "The shortest distance between an atom of the substrate and one of the film.", "interface_dipole_eV": "How far joining raises the film's levels against the substrate's, from where a common vacuum level puts them."}, "search": ["the learned potential PET-MAD, with D3's dispersion, relaxed 32 placings, and has a work of separation of 1.42 J/m² for this one", "AlAs ends, before relaxing and in one cell of its face, in AlAs, AlAs at 2.0 Å", "SrHg ends, before relaxing and in one cell of its face, in SrHg, SrHg at 2.8 Å"], "other_endings": [], "bonding": "shortest distance across 2.99 Å (Hg–As, the film's atom first); contacts within 1.17 times their covalent radii and 0.7 Å of both atoms' shortest: Sr–As 8.8 per nm² at 3.12 Å, Sr–Al 8.8 per nm² at 3.37–3.62 Å", "structure": {"cell_A": [[4.007, 5.667, 0.0], [-4.007, 5.667, 0.0], [0.0, 0.0, 43.2]], "symbols": "Al As Al As Al As Al As Al As Al As Al As Al As Al As Al As Al As Al As Al As Al As Al As Al As Al As Al As Sr Hg Sr Hg Sr Hg Sr Hg Sr Hg Sr Hg Sr Hg Sr Hg Sr Hg Sr Hg", "substrate_atoms": 36, "positions_from_the_learned_potential_A": [[-0.0, 10.91, 7.54], [2.0, 4.08, 6.86], [2.0, 2.85, 8.98], [-0.0, 1.43, 9.1], [0.0, 11.32, 11.1], [2.0, 4.22, 11.06], [-2.0, 8.5, 13.08], [0.0, 1.42, 13.08], [0.0, 0.0, 15.09], [2.0, 4.25, 15.09], [2.0, 2.83, 17.09], [0.0, 1.42, 17.09], [0.0, 0.0, 19.09], [2.0, 4.26, 19.08], [2.0, 2.84, 21.05], [-0.0, 1.43, 21.12], [-0.01, 0.04, 23.15], [2.0, 4.16, 23.08], [-0.0, 5.24, 7.54], [-2.01, 4.08, 6.86], [-2.0, 2.85, 8.98], [-0.0, 7.09, 9.1], [0.0, 5.65, 11.1], [-2.0, 4.22, 11.06], [2.0, 8.5, 13.08], [0.0, 7.08, 13.08], [-0.0, 5.67, 15.09], [-2.0, 4.25, 15.09], [-2.0, 2.83, 17.09], [0.0, 7.08, 17.09], [-0.0, 5.67, 19.09], [-2.01, 4.26, 19.08], [-2.0, 2.84, 21.05], [-0.0, 7.09, 21.12], [-0.0, 5.7, 23.15], [-2.01, 4.16, 23.08], [-0.01, 3.16, 36.34], [-2.02, 5.99, 36.18], [-0.01, 5.99, 33.52], [-2.01, 3.16, 33.6], [-0.01, 3.16, 30.78], [-2.01, 5.99, 30.78], [-0.01, 6.05, 28.04], [-2.0, 3.29, 28.02], [-0.01, 3.04, 25.17], [-2.0, 6.03, 25.43], [-0.01, 8.83, 36.34], [1.99, 5.99, 36.18], [-0.01, 0.33, 33.52], [1.99, 3.16, 33.6], [-0.01, 8.83, 30.78], [2.0, 5.99, 30.78], [-0.01, 0.37, 28.04], [1.98, 3.29, 28.02], [-0.01, 8.72, 25.18], [1.97, 6.03, 25.42]], "relaxed_positions_A": [[-0.0, 10.91, 7.54], [2.0, 4.08, 6.86], [2.0, 2.85, 8.98], [-0.0, 1.43, 9.1], [0.0, 11.32, 11.1], [2.0, 4.22, 11.06], [-2.0, 8.5, 13.08], [0.0, 1.42, 13.08], [0.0, 0.0, 15.09], [2.0, 4.25, 15.09], [2.0, 2.83, 17.09], [0.0, 1.42, 17.09], [-0.0, 0.0, 19.1], [2.0, 4.26, 19.08], [2.0, 2.83, 21.06], [-0.0, 1.42, 21.11], [-0.0, 0.05, 23.15], [2.0, 4.18, 23.1], [-0.0, 5.24, 7.54], [-2.01, 4.08, 6.86], [-2.0, 2.85, 8.98], [-0.0, 7.09, 9.1], [0.0, 5.65, 11.1], [-2.0, 4.22, 11.06], [2.0, 8.5, 13.08], [0.0, 7.08, 13.08], [0.0, 5.67, 15.09], [-2.0, 4.25, 15.09], [-2.0, 2.83, 17.09], [0.0, 7.08, 17.09], [-0.0, 5.67, 19.1], [-2.0, 4.26, 19.08], [-2.01, 2.83, 21.06], [-0.0, 7.09, 21.11], [-0.0, 5.71, 23.16], [-2.01, 4.18, 23.1], [-0.01, 3.19, 36.33], [-2.02, 6.02, 36.18], [-0.01, 6.02, 33.51], [-2.01, 3.19, 33.59], [-0.01, 3.19, 30.78], [-2.01, 6.02, 30.78], [-0.01, 6.04, 28.06], [-2.01, 3.29, 27.99], [-0.01, 3.03, 25.2], [-2.02, 5.99, 25.48], [-0.01, 8.85, 36.33], [1.99, 6.02, 36.18], [-0.01, 0.35, 33.51], [1.99, 3.19, 33.59], [-0.01, 8.86, 30.78], [2.0, 6.02, 30.78], [-0.01, 0.37, 28.06], [1.99, 3.29, 27.99], [-0.01, 8.7, 25.2], [2.0, 5.99, 25.47]], "largest_force_eV_per_A": 0.018}, "run_times": ["structure search with the learned potential PET-MAD and D3 (56 atoms): 90 s on 16 vCPUs (AMD EPYC).", "r²SCAN+rVV10 potentials and edges of a bulk crystal in our DFT code (2 atoms): 4 s on 16 vCPUs (AMD EPYC).", "HSE06 band edges of a bulk crystal in our DFT code (2 atoms): 6 s on 16 vCPUs (AMD EPYC).", "r²SCAN+rVV10 relaxation of a slab in our DFT code, 3 runs (20 to 56 atoms): 28 to 120 s each on 16 vCPUs (AMD EPYC, Intel Xeon).", "r²SCAN+rVV10 single point of a slab in our DFT code, 3 runs (20 to 56 atoms): 32 to 103 s each on 16 vCPUs (AMD EPYC, Intel Xeon)."]}